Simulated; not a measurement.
{"material": "Pa-3 SrN₂O₆(100) on P4/nmm SnO(001)", "family": "junctions of semiconductors and insulators", "design": {"substrate": "SnO", "film": "SrN2O6", "fit": 1}, "method": "One abrupt interface between two stoichiometric slabs in vacuum, at 0 K, with the film strained to the substrate. Indices are on the axes of each space group's standard setting. Each crystal was relaxed beforehand in r²SCAN+rVV10 in VASP. The learned potential PET-MAD ranked its faces and endings, and with D3 chose the arrangement, and but for magnetic metals and some other magnets set the film's thinning and inner displacements and each slab's far face, which DFT holds as they are. r²SCAN+rVV10 in our DFT code (PAW, 480 eV, dipole correction) relaxed up to 6 Å on each side of the interface, and the same atoms of each slab alone, for up to three pairs of endings. The values are those of the pair with the highest work of separation less the cost of its two cuts, which is the potential's less what the bare slabs gain in DFT. Band edges are those of the unstrained bulk crystals in HSE06, plus any spin–orbit shift from r²SCAN in VASP, lined up by the atoms' potentials in each slab's middle, and followed to the interface along any field there.", "check_against_measurements": {"summary": "The valence offsets were compared with published measurements on 103 pairs, whatever face was measured, and the conduction offsets on 40, many of them derived from measured gaps. They were 0.91 and 0.93 eV off (root mean square). Half of the valence offsets were within 0.38 eV, but 19 missed by over 1 eV, and the worst by 3.9 eV. Sorted afterwards, those with a face that is said to be made neutral by a partly filled plane, or with a warning of a field, did no better than predicting no change, and those with a gap of over 6 eV were about 1.2 eV off. The work and the dipole are unchecked. About a fifth of the library was added after this comparison: most of its magnets, ordered alloys and semimetals, every crystal of over 24 atoms, and those with Pr, Nd or a noble gas.", "properties": {"valence offset": {"bar": "missed, with a mean error in a change of 0.92 eV, against a bar of 0.35 and 1.76 for predicting no change", "least_change_taken_as_resolved": "0.95 eV"}, "conduction offset": {"bar": "missed, with a mean error in a change of 0.70 eV, against a bar of 0.35 and 1.42 for predicting no change", "least_change_taken_as_resolved": "0.95 eV"}}}, "warnings": ["Only those faces of SrN₂O₆ that have small cells were tried, so it may have one of lower energy.", "Nothing tests how far the two crystals would react in time, or whether this interface could be grown. Other faces, endings or oxygen contents can give very different values."], "caution": "Some of these results are doubtful; see the notes after them.", "substrate": {"formula": "SnO", "space_group": "P4/nmm", "lattice_lengths_A": [3.797, 3.797, 4.771], "face": "(001)", "cells_in_the_ending": 1, "outer_planes_before_relaxing": "Sn, O₂ at 1.2 Å, Sn at 2.3 Å", "on_the_relaxed_bare_face": "each element's outermost atom lies at a depth of 0.0 Å for Sn and 1.2 Å for O", "hse06_gap_eV": 0.24, "r2scan_rvv10_gap_without_spin_orbit_coupling_eV": -0.01, "spin_orbit_coupling_included": true, "bare_ionisation_energy_eV": 4.37, "bare_electron_affinity_eV": 4.13}, "film": {"formula": "SrN2O6", "space_group": "Pa-3", "lattice_lengths_A": [7.684, 7.684, 7.684], "face": "(100)", "cells_in_the_ending": 1, "outer_planes_before_relaxing": "O₄, N₂ at 0.5 Å, Sr₂O₂ at 1.7 Å, O₂ at 1.9 Å", "on_the_relaxed_bare_face": "each element's outermost atom lies at a depth of 0.0 Å for O, 0.6 Å for N and 1.9 Å for Sr", "note": "The lattice lengths are the unstrained crystal's, and the bare levels the strained film's.", "hse06_gap_eV": 5.78, "r2scan_rvv10_gap_without_spin_orbit_coupling_eV": 4.31, "spin_orbit_coupling_included": true, "bare_ionisation_energy_eV": 9.69, "bare_electron_affinity_eV": 3.91}, "fit": "1 cell of SrN₂O₆(100) on 4 of SnO(001), with [001] along [100], in 57.7 Å² and 170 atoms; the film is strained by −1.2% and −1.2% in the plane and +2.8% along its normal", "values": {"valence_offset_eV": -4.88, "conduction_offset_eV": 0.65, "work_of_separation_J_per_m2": 0.17, "shortest_distance_across_A": 3.31, "interface_dipole_eV": 0.44, "alignment": "straddling (type I), with the lower conduction edge in SnO and the higher valence edge in SnO"}, "standard_errors": {}, "definitions": {"valence_offset_eV": "The film's valence edge less the substrate's.", "conduction_offset_eV": "The film's conduction edge less the substrate's.", "work_of_separation_J_per_m2": "The energy to part the interface into two relaxed slabs, with the film still strained.", "shortest_distance_across_A": "The shortest distance between an atom of the substrate and one of the film.", "interface_dipole_eV": "How far joining raises the film's levels against the substrate's, from where a common vacuum level puts them."}, "search": ["the learned potential PET-MAD, with D3's dispersion, relaxed 32 placings, and has a work of separation of 0.23 J/m² for this one", "SnO ends, before relaxing and in one cell of its face, in Sn, O₂ at 1.2 Å, Sn at 2.3 Å", "SrN₂O₆ ends, before relaxing and in one cell of its face, in O₄, N₂ at 0.5 Å, Sr₂O₂ at 1.7 Å, O₂ at 1.9 Å"], "other_endings": [], "bonding": "shortest distance across 3.31 Å (O–Sn, the film's atom first); contacts within 1.17 times their covalent radii and 0.7 Å of both atoms' shortest: none", "structure": {"cell_A": [[7.594, 0.0, 0.0], [0.0, 7.594, 0.0], [0.0, 0.0, 57.6]], "symbols": "Sn O O Sn Sn O O Sn Sn O O Sn Sn O O Sn Sn O O Sn Sn O O Sn Sn O O Sn Sn O O Sn Sn O O Sn Sn O O Sn Sn O O Sn Sn O O Sn Sn O O Sn Sn O O Sn Sn O O Sn Sn O O Sn Sn O O Sn Sn O O Sn Sn O O Sn Sn O O Sn O O O O N N O O Sr Sr O O N N O O O O O O O O N N O O Sr Sr O O N N O O O O O O O O N N O O Sr Sr O O N N O O O O O O O O N N O O Sr Sr O O N N O O O O O O O O N N O O Sr Sr O O N N O O O O", "substrate_atoms": 80, "positions_from_the_learned_potential_A": [[7.59, 1.9, 6.96], [7.59, 0.0, 8.12], [1.89, 1.9, 8.12], [1.89, 0.0, 9.27], [0.0, 1.9, 11.86], [0.0, 0.0, 13.01], [1.9, 1.9, 13.01], [1.9, 0.0, 14.17], [0.0, 1.9, 16.63], [0.0, 0.0, 17.78], [1.9, 1.9, 17.78], [1.9, 0.0, 18.94], [0.0, 1.9, 21.4], [0.0, 0.0, 22.56], [1.9, 1.9, 22.56], [1.9, 0.0, 23.71], [0.0, 1.91, 26.27], [0.0, 0.01, 27.38], [1.9, 1.9, 27.36], [1.88, 0.03, 28.63], [7.59, 5.7, 6.96], [7.59, 3.8, 8.12], [1.89, 5.7, 8.12], [1.89, 3.8, 9.27], [0.0, 5.7, 11.86], [0.0, 3.8, 13.01], [1.9, 5.7, 13.01], [1.9, 3.8, 14.17], [0.0, 5.7, 16.63], [0.0, 3.8, 17.78], [1.9, 5.7, 17.78], [1.9, 3.8, 18.94], [0.0, 5.7, 21.4], [0.0, 3.8, 22.56], [1.9, 5.7, 22.56], [1.9, 3.8, 23.71], [0.0, 5.68, 26.34], [0.01, 3.78, 27.49], [1.9, 5.7, 27.5], [1.93, 3.75, 28.61], [3.79, 1.9, 6.96], [3.79, 0.0, 8.12], [5.69, 1.9, 8.12], [5.69, 0.0, 9.27], [3.8, 1.9, 11.86], [3.8, 0.0, 13.01], [5.7, 1.9, 13.01], [5.7, 0.0, 14.17], [3.8, 1.9, 16.63], [3.8, 0.0, 17.78], [5.7, 1.9, 17.78], [5.7, 0.0, 18.94], [3.8, 1.9, 21.4], [3.8, 0.0, 22.56], [5.7, 1.9, 22.56], [5.7, 0.0, 23.71], [3.8, 1.89, 26.27], [3.8, 0.02, 27.49], [5.7, 1.9, 27.36], [5.72, 0.05, 28.61], [3.79, 5.7, 6.96], [3.79, 3.8, 8.12], [5.69, 5.7, 8.12], [5.69, 3.8, 9.27], [3.8, 5.7, 11.86], [3.8, 3.8, 13.01], [5.7, 5.7, 13.01], [5.7, 3.8, 14.17], [3.8, 5.7, 16.63], [3.8, 3.8, 17.78], [5.7, 5.7, 17.78], [5.7, 3.8, 18.94], [3.8, 5.7, 21.4], [3.8, 3.8, 22.56], [5.7, 5.7, 22.56], [5.7, 3.8, 23.71], [3.8, 5.71, 26.35], [3.8, 3.79, 27.38], [5.7, 5.7, 27.5], [5.68, 3.76, 28.63], [1.98, 2.02, 50.64], [5.85, 1.79, 50.57], [0.75, 0.23, 50.44], [4.58, 3.54, 50.31], [4.97, 2.41, 49.97], [1.18, 1.32, 50.02], [4.45, 1.87, 48.92], [0.75, 1.75, 48.89], [6.36, 0.01, 48.67], [2.55, 3.69, 48.65], [0.29, 5.31, 48.69], [4.04, 6.02, 48.66], [7.47, 4.87, 47.59], [3.66, 6.45, 47.54], [4.29, 7.37, 46.97], [0.46, 3.93, 47.01], [2.67, 5.94, 46.97], [6.47, 5.4, 47.05], [6.48, 1.62, 46.57], [2.71, 2.12, 46.46], [4.26, 3.63, 46.51], [0.45, 0.14, 46.46], [3.72, 2.65, 45.95], [7.45, 1.13, 45.98], [4.2, 2.2, 44.89], [0.25, 1.65, 44.91], [2.57, 7.56, 44.77], [6.36, 3.77, 44.77], [0.91, 5.34, 44.64], [4.89, 5.9, 44.61], [1.39, 4.95, 43.53], [5.21, 6.45, 43.53], [0.96, 3.91, 43.01], [4.44, 7.29, 43.02], [6.29, 6.15, 42.95], [2.29, 5.61, 42.98], [2.29, 1.81, 42.59], [6.26, 2.37, 42.61], [0.98, 0.11, 42.57], [4.43, 3.5, 42.57], [5.18, 2.66, 42.04], [1.39, 1.15, 42.03], [4.88, 2.1, 40.95], [0.92, 1.54, 40.92], [6.36, 7.57, 40.81], [2.57, 3.77, 40.81], [0.25, 5.44, 40.67], [4.22, 5.98, 40.7], [7.54, 4.87, 39.58], [3.75, 6.37, 39.59], [4.18, 7.41, 39.06], [0.72, 4.04, 39.06], [2.86, 5.72, 39.02], [6.45, 5.16, 39.02], [6.47, 1.37, 38.67], [2.83, 1.92, 38.65], [4.15, 3.65, 38.6], [0.71, 0.23, 38.62], [3.73, 2.59, 38.09], [7.55, 1.08, 38.09], [4.2, 2.2, 36.99], [0.25, 1.65, 37.0], [2.57, 7.56, 36.86], [6.36, 3.77, 36.86], [0.89, 5.51, 36.62], [4.74, 5.89, 36.62], [1.36, 4.99, 35.59], [5.18, 6.39, 35.57], [0.82, 3.97, 35.1], [4.63, 7.39, 35.06], [6.19, 5.9, 35.02], [2.38, 5.47, 35.05], [2.41, 1.6, 34.58], [6.23, 2.19, 34.53], [0.77, 0.2, 34.62], [4.59, 3.59, 34.59], [5.21, 2.69, 34.01], [1.4, 1.1, 34.04], [4.81, 2.26, 32.89], [1.03, 1.51, 32.91], [6.3, 7.59, 32.98], [2.51, 3.78, 33.0], [0.66, 5.77, 32.67], [4.46, 5.58, 32.65], [0.1, 5.21, 31.67], [3.89, 6.15, 31.67], [4.17, 7.33, 31.4], [0.38, 4.03, 31.41], [3.07, 5.49, 31.0], [6.9, 5.88, 30.99]], "relaxed_positions_A": [[7.59, 1.9, 6.96], [7.59, 0.0, 8.12], [1.89, 1.9, 8.12], [1.89, 0.0, 9.27], [0.0, 1.9, 11.86], [0.0, 0.0, 13.01], [1.9, 1.9, 13.01], [1.9, 0.0, 14.17], [0.0, 1.9, 16.63], [0.0, 0.0, 17.78], [1.9, 1.9, 17.78], [1.9, 0.0, 18.94], [0.0, 1.9, 21.4], [0.0, 0.0, 22.56], [1.9, 1.9, 22.56], [1.9, 0.0, 23.71], [-0.0, 1.91, 26.17], [-0.0, 0.01, 27.3], [1.9, 1.89, 27.3], [1.87, 0.02, 28.51], [7.59, 5.7, 6.96], [7.59, 3.8, 8.12], [1.89, 5.7, 8.12], [1.89, 3.8, 9.27], [0.0, 5.7, 11.86], [0.0, 3.8, 13.01], [1.9, 5.7, 13.01], [1.9, 3.8, 14.17], [0.0, 5.7, 16.63], [0.0, 3.8, 17.78], [1.9, 5.7, 17.78], [1.9, 3.8, 18.94], [0.0, 5.7, 21.4], [0.0, 3.8, 22.56], [1.9, 5.7, 22.56], [1.9, 3.8, 23.71], [-0.0, 5.68, 26.23], [-0.01, 3.78, 27.39], [1.89, 5.69, 27.4], [1.91, 3.75, 28.49], [3.79, 1.9, 6.96], [3.79, 0.0, 8.12], [5.69, 1.9, 8.12], [5.69, 0.0, 9.27], [3.8, 1.9, 11.86], [3.8, 0.0, 13.01], [5.7, 1.9, 13.01], [5.7, 0.0, 14.17], [3.8, 1.9, 16.63], [3.8, 0.0, 17.78], [5.7, 1.9, 17.78], [5.7, 0.0, 18.94], [3.8, 1.9, 21.4], [3.8, 0.0, 22.56], [5.7, 1.9, 22.56], [5.7, 0.0, 23.71], [3.8, 1.88, 26.17], [3.79, 0.01, 27.39], [5.69, 1.9, 27.3], [5.72, 0.04, 28.5], [3.79, 5.7, 6.96], [3.79, 3.8, 8.12], [5.69, 5.7, 8.12], [5.69, 3.8, 9.27], [3.8, 5.7, 11.86], [3.8, 3.8, 13.01], [5.7, 5.7, 13.01], [5.7, 3.8, 14.17], [3.8, 5.7, 16.63], [3.8, 3.8, 17.78], [5.7, 5.7, 17.78], [5.7, 3.8, 18.94], [3.8, 5.7, 21.4], [3.8, 3.8, 22.56], [5.7, 5.7, 22.56], [5.7, 3.8, 23.71], [3.79, 5.71, 26.23], [3.79, 3.78, 27.3], [5.7, 5.7, 27.4], [5.67, 3.77, 28.51], [1.99, 2.01, 50.59], [5.85, 1.78, 50.52], [0.76, 0.23, 50.38], [4.59, 3.54, 50.26], [4.97, 2.41, 49.91], [1.18, 1.32, 49.97], [4.46, 1.87, 48.87], [0.76, 1.74, 48.83], [6.37, 0.01, 48.62], [2.55, 3.68, 48.59], [0.3, 5.31, 48.64], [4.05, 6.01, 48.6], [7.48, 4.87, 47.53], [3.67, 6.45, 47.49], [4.29, 7.37, 46.92], [0.46, 3.92, 46.96], [2.68, 5.94, 46.92], [6.48, 5.4, 46.99], [6.48, 1.62, 46.51], [2.72, 2.12, 46.4], [4.27, 3.62, 46.46], [0.45, 0.14, 46.4], [3.73, 2.64, 45.9], [7.46, 1.13, 45.92], [4.21, 2.2, 44.83], [0.26, 1.64, 44.85], [2.58, 7.56, 44.71], [6.37, 3.76, 44.71], [0.92, 5.34, 44.59], [4.9, 5.9, 44.56], [1.4, 4.95, 43.48], [5.22, 6.44, 43.47], [0.97, 3.91, 42.95], [4.44, 7.29, 42.97], [6.29, 6.15, 42.89], [2.3, 5.6, 42.93], [2.29, 1.8, 42.54], [6.27, 2.37, 42.56], [0.99, 0.11, 42.51], [4.44, 3.5, 42.51], [5.19, 2.65, 41.98], [1.4, 1.15, 41.97], [4.89, 2.09, 40.89], [0.92, 1.54, 40.87], [6.37, 7.56, 40.76], [2.58, 3.77, 40.76], [0.25, 5.44, 40.61], [4.23, 5.98, 40.65], [7.54, 4.87, 39.53], [3.76, 6.37, 39.54], [4.19, 7.41, 39.0], [0.72, 4.04, 39.0], [2.87, 5.72, 38.96], [6.46, 5.15, 38.96], [6.48, 1.37, 38.61], [2.84, 1.92, 38.59], [4.16, 3.65, 38.54], [0.71, 0.23, 38.56], [3.73, 2.59, 38.04], [7.56, 1.08, 38.04], [4.21, 2.2, 36.93], [0.26, 1.64, 36.95], [2.58, 7.56, 36.81], [6.37, 3.76, 36.81], [0.9, 5.5, 36.61], [4.76, 5.9, 36.62], [1.39, 4.96, 35.6], [5.22, 6.41, 35.57], [0.85, 3.93, 35.12], [4.66, 7.42, 35.07], [6.22, 5.91, 35.02], [2.41, 5.44, 35.06], [2.45, 1.58, 34.61], [6.25, 2.18, 34.56], [0.81, 0.16, 34.64], [4.63, 3.61, 34.61], [5.23, 2.68, 34.04], [1.43, 1.08, 34.08], [4.81, 2.23, 32.95], [1.03, 1.52, 32.97], [6.34, 7.58, 32.93], [2.54, 3.78, 32.96], [0.63, 5.69, 32.75], [4.43, 5.65, 32.72], [0.09, 5.14, 31.73], [3.87, 6.2, 31.72], [4.19, 7.36, 31.42], [0.39, 3.97, 31.44], [3.03, 5.55, 31.07], [6.86, 5.8, 31.06]], "largest_force_eV_per_A": 0.128}, "notes_on_the_results": {"warnings": ["r²SCAN all but closes SnO's gap, so its edges are less sure.", "In the joined cell, through much of the slab of SrN₂O₆, some distances between neighbours have changed by about 0.3 Å beyond any strain, so it may no longer have the structure that is named."]}, "run_times": ["structure search with the learned potential PET-MAD and D3 (170 atoms): 693 s on 16 vCPUs (AMD EPYC).", "r²SCAN+rVV10 potentials and edges of a bulk crystal in our DFT code, 2 runs (4 to 36 atoms): 6 to 7 s each on 16 vCPUs (AMD EPYC, Intel Xeon).", "HSE06 band edges of a bulk crystal in our DFT code (4 atoms): 8 s on 16 vCPUs (AMD EPYC).", "HSE06 band edges of a bulk crystal in our DFT code (36 atoms): 16 s on 60 vCPUs (AMD EPYC).", "r²SCAN+rVV10 relaxation of a slab in our DFT code, 3 runs (80 to 170 atoms): 89 to 762 s each on 16 vCPUs (Intel Xeon).", "r²SCAN+rVV10 single point of a slab in our DFT code, 3 runs (80 to 170 atoms): 61 to 400 s each on 16 vCPUs (Intel Xeon)."]}